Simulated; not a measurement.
{"series": "Wet etching by HF with H₃O⁺, with 3 further water molecules: MCl₂(H₂O)–OM(OH)₂(H₂O)", "what_changes": "the element M", "about": "These values are gathered from the members' own records, and the series may have further members that aren't given here. A pair of members is compared in the methods that have both. The methods disagree on it if two put it in opposite orders, each by more than any stated margin, and it's otherwise too close to tell if one is within that margin. Signs are counted likewise. A percentage is null where the mean size is within the margin. Agreement between methods doesn't show that they're right.", "quantities": [{"quantity": "the free-energy barrier at 25 °C, in kJ/mol, as the largest rise from the separate reactants, their complex or an intermediate", "methods_and_checks": ["Each cluster is a free molecule, whose name gives the bond that breaks after a dash, or as atoms 1 and 2 of its SMILES, and one step's rate isn't a film's etch rate. The functionals' values are def2-TZVPD single points by PySCF 2.15.1, in SMD water unless another continuum is named, on B3LYP-D4's structures, which a learned potential proposed, and with B3LYP-D4's vibrations. Any CCSD(T) is Psi4 1.11's DLPNO, with MP2's correction to the basis limit and ωB97M-V's solvation. The separate reactants are the cluster alone, and the etchant with its waters, each at 1 mol/L but for water, which is pure. Every method's barrier is along the path whose top is the lowest found by ωB97M-V, though it may start from a minimum beside that path, and every method's highest free energy is on that same path, which needn't be the lowest by the other methods. These calculations missed their check against measurements. ωB97M-V's barriers are 13 kJ/mol (17%) off on average for molecules in water, and order 49 of 53 clearly different pairs rightly, but its differences are about as far off as the measured ones are large. Against films' etch rates it's 27 kJ/mol (30%) off for Si, Ge and their compounds, and 44 (54%) too low for metals' oxides. It orders only 24 of 35 clear pairs of films rightly, and wrongly makes nitride faster than silica in dilute HF, and Ge slower than Si in H₂O₂.", "A metal starts with at most four neighbours here, fewer than it has in many solids, and so may react far more easily than its film. Its levels include its uptake of water, which is taken to be fast, so they aren't like for like with a nonmetal's. It can take up only the case's own few waters, which it shares with any second metal, so it may still have too few.", "The etchant's parts start together, and the cost of bringing them together from a dilute bath is left out."], "members": [{"member": "AlCl₂(H₂O)–OAl(OH)₂(H₂O)", "note": "Binding first. Its zero leaves out the coming together of HF and H₃O⁺ from a dilute bath, whose free energy is +21 kJ/mol by ωB97M-V at 1 mol/L, from three waters round each. The cluster's form has OH(Al) and OH(Al)(Al) in place of the named form's O(Al)(Al) and OH₂(Al), since none was found that is clearly lower by ωB97M-V.", "ωB97M-V": 45.7, "PBE0-D3(BJ)": 37.4, "r²SCAN-D4": 42.0, "LC-ωPBE-D3(BJ)": 45.2, "ωB97M-V in C-PCM": 49.3}, {"member": "GaCl₂(H₂O)–OGa(OH)₂(H₂O)", "note": "Binding first. Its zero leaves out the coming together of HF and H₃O⁺ from a dilute bath, whose free energy is +21 kJ/mol by ωB97M-V at 1 mol/L, from three waters round each. The cluster's form has OH(Ga) and OH(Ga)(Ga) in place of the named form's O(Ga)(Ga) and OH₂(Ga), since none was found that is clearly lower by ωB97M-V. Its record lists a doubt.", "ωB97M-V": 23.5, "PBE0-D3(BJ)": 27.3, "r²SCAN-D4": 23.2, "LC-ωPBE-D3(BJ)": 25.9, "ωB97M-V in C-PCM": 25.6}, {"member": "InCl₂(H₂O)–OIn(OH)₂(H₂O)", "note": "Binding first. Its zero leaves out the coming together of HF and H₃O⁺ from a dilute bath, whose free energy is +21 kJ/mol by ωB97M-V at 1 mol/L, from three waters round each. The cluster's form has OH(In) and OH(In)(In) in place of the named form's O(In)(In) and OH₂(In), since none was found that is clearly lower by ωB97M-V. Its record lists a doubt.", "ωB97M-V": 46.1, "PBE0-D3(BJ)": 36.8, "r²SCAN-D4": 40.4, "LC-ωPBE-D3(BJ)": 42.2, "ωB97M-V in C-PCM": 50.2}, {"member": "ScCl₂(H₂O)–OSc(OH)₂(H₂O)", "note": "Binding first. Its zero leaves out the coming together of HF and H₃O⁺ from a dilute bath, whose free energy is +21 kJ/mol by ωB97M-V at 1 mol/L, from three waters round each. The cluster's form has OH(Sc) and OH(Sc)(Sc) in place of the named form's O(Sc)(Sc) and OH₂(Sc), since none was found that is clearly lower by ωB97M-V.", "ωB97M-V": 44.4, "PBE0-D3(BJ)": 46.0, "r²SCAN-D4": 41.8, "LC-ωPBE-D3(BJ)": 44.8, "ωB97M-V in C-PCM": 35.7}, {"member": "YCl₂(H₂O)–OY(OH)₂(H₂O)", "note": "Binding first. Its zero leaves out the coming together of HF and H₃O⁺ from a dilute bath, whose free energy is +21 kJ/mol by ωB97M-V at 1 mol/L, from three waters round each. The cluster's form has OH(Y) and OH(Y)(Y) in place of the named form's O(Y)(Y) and OH₂(Y), since none was found that is clearly lower by ωB97M-V.", "ωB97M-V": 35.1, "PBE0-D3(BJ)": 35.9, "r²SCAN-D4": 30.9, "LC-ωPBE-D3(BJ)": 34.4, "ωB97M-V in C-PCM": 22.1}], "agreement": {"margin": 4.0, "all methods": {"on_each_member's_sign": {"agree": 5, "disagree": 0}, "on_each_pair's_order": {"agree": 4, "disagree": 2, "too_close_to_tell": 4}}, "PBE0-D3(BJ) against ωB97M-V": {"on_each_member's_sign": {"agree": 5, "disagree": 0}, "on_each_pair's_order": {"agree": 5, "disagree": 0, "too_close_to_tell": 5}, "mean_difference": -2.28, "mean_absolute_difference_as_percent_of_the_mean_size": 12.2, "mean_absolute_difference_in_changes_between_members_as_percent_of_their_mean_size": 64.7}, "r²SCAN-D4 against ωB97M-V": {"on_each_member's_sign": {"agree": 5, "disagree": 0}, "on_each_pair's_order": {"agree": 7, "disagree": 0, "too_close_to_tell": 3}, "mean_difference": -3.3, "mean_absolute_difference_as_percent_of_the_mean_size": 8.5, "mean_absolute_difference_in_changes_between_members_as_percent_of_their_mean_size": 22.2}, "LC-ωPBE-D3(BJ) against ωB97M-V": {"on_each_member's_sign": {"agree": 5, "disagree": 0}, "on_each_pair's_order": {"agree": 7, "disagree": 0, "too_close_to_tell": 3}, "mean_difference": -0.46, "mean_absolute_difference_as_percent_of_the_mean_size": 4.1, "mean_absolute_difference_in_changes_between_members_as_percent_of_their_mean_size": 24.6}, "ωB97M-V in C-PCM against ωB97M-V": {"on_each_member's_sign": {"agree": 5, "disagree": 0}, "on_each_pair's_order": {"agree": 6, "disagree": 0, "too_close_to_tell": 4}, "mean_difference": -2.38, "mean_absolute_difference_as_percent_of_the_mean_size": 16.2, "mean_absolute_difference_in_changes_between_members_as_percent_of_their_mean_size": 83.3}}}, {"quantity": "the path's highest free energy above the separate reactants at 25 °C, in kJ/mol", "methods_and_checks": ["Each cluster is a free molecule, whose name gives the bond that breaks after a dash, or as atoms 1 and 2 of its SMILES, and one step's rate isn't a film's etch rate. The functionals' values are def2-TZVPD single points by PySCF 2.15.1, in SMD water unless another continuum is named, on B3LYP-D4's structures, which a learned potential proposed, and with B3LYP-D4's vibrations. Any CCSD(T) is Psi4 1.11's DLPNO, with MP2's correction to the basis limit and ωB97M-V's solvation. The separate reactants are the cluster alone, and the etchant with its waters, each at 1 mol/L but for water, which is pure. Every method's barrier is along the path whose top is the lowest found by ωB97M-V, though it may start from a minimum beside that path, and every method's highest free energy is on that same path, which needn't be the lowest by the other methods. These calculations missed their check against measurements. ωB97M-V's barriers are 13 kJ/mol (17%) off on average for molecules in water, and order 49 of 53 clearly different pairs rightly, but its differences are about as far off as the measured ones are large. Against films' etch rates it's 27 kJ/mol (30%) off for Si, Ge and their compounds, and 44 (54%) too low for metals' oxides. It orders only 24 of 35 clear pairs of films rightly, and wrongly makes nitride faster than silica in dilute HF, and Ge slower than Si in H₂O₂.", "A metal starts with at most four neighbours here, fewer than it has in many solids, and so may react far more easily than its film. Its levels include its uptake of water, which is taken to be fast, so they aren't like for like with a nonmetal's. It can take up only the case's own few waters, which it shares with any second metal, so it may still have too few.", "The etchant's parts start together, and the cost of bringing them together from a dilute bath is left out."], "members": [{"member": "AlCl₂(H₂O)–OAl(OH)₂(H₂O)", "ωB97M-V": -52.0, "PBE0-D3(BJ)": -33.8, "r²SCAN-D4": -47.6, "LC-ωPBE-D3(BJ)": -43.0, "ωB97M-V in C-PCM": -60.5}, {"member": "GaCl₂(H₂O)–OGa(OH)₂(H₂O)", "ωB97M-V": -32.8, "PBE0-D3(BJ)": -10.6, "r²SCAN-D4": -29.7, "LC-ωPBE-D3(BJ)": -14.9, "ωB97M-V in C-PCM": -36.3}, {"member": "InCl₂(H₂O)–OIn(OH)₂(H₂O)", "ωB97M-V": -89.7, "PBE0-D3(BJ)": -63.4, "r²SCAN-D4": -89.2, "LC-ωPBE-D3(BJ)": -74.1, "ωB97M-V in C-PCM": -112.0}, {"member": "ScCl₂(H₂O)–OSc(OH)₂(H₂O)", "ωB97M-V": -155.3, "PBE0-D3(BJ)": -112.8, "r²SCAN-D4": -130.3, "LC-ωPBE-D3(BJ)": -138.2, "ωB97M-V in C-PCM": -188.3}, {"member": "YCl₂(H₂O)–OY(OH)₂(H₂O)", "ωB97M-V": -183.7, "PBE0-D3(BJ)": -145.8, "r²SCAN-D4": -166.4, "LC-ωPBE-D3(BJ)": -169.3, "ωB97M-V in C-PCM": -226.8}], "agreement": {"margin": 4.0, "all methods": {"on_each_member's_sign": {"agree": 5, "disagree": 0}, "on_each_pair's_order": {"agree": 10, "disagree": 0}}, "PBE0-D3(BJ) against ωB97M-V": {"on_each_member's_sign": {"agree": 5, "disagree": 0}, "on_each_pair's_order": {"agree": 10, "disagree": 0}, "mean_difference": 29.4, "mean_absolute_difference_as_percent_of_the_mean_size": 28.6, "mean_absolute_difference_in_changes_between_members_as_percent_of_their_mean_size": 15.9}, "r²SCAN-D4 against ωB97M-V": {"on_each_member's_sign": {"agree": 5, "disagree": 0}, "on_each_pair's_order": {"agree": 10, "disagree": 0}, "mean_difference": 10.1, "mean_absolute_difference_as_percent_of_the_mean_size": 9.8, "mean_absolute_difference_in_changes_between_members_as_percent_of_their_mean_size": 15.6}, "LC-ωPBE-D3(BJ) against ωB97M-V": {"on_each_member's_sign": {"agree": 5, "disagree": 0}, "on_each_pair's_order": {"agree": 10, "disagree": 0}, "mean_difference": 14.8, "mean_absolute_difference_as_percent_of_the_mean_size": 14.4, "mean_absolute_difference_in_changes_between_members_as_percent_of_their_mean_size": 5.1}, "ωB97M-V in C-PCM against ωB97M-V": {"on_each_member's_sign": {"agree": 5, "disagree": 0}, "on_each_pair's_order": {"agree": 10, "disagree": 0}, "mean_difference": -22.1, "mean_absolute_difference_as_percent_of_the_mean_size": 21.5, "mean_absolute_difference_in_changes_between_members_as_percent_of_their_mean_size": 25.6}}}]}